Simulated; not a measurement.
{"series": "Adsorption of InMe3 on H-ended Si, beyond DFT", "what_changes": "the face", "about": "These values are gathered from the members' own records, and the series may have further members that aren't given here. A pair of members is compared in the methods that have both. The methods disagree on it if two put it in opposite orders, each by more than any stated margin, and it's otherwise too close to tell if one is within that margin. Signs are counted likewise. A percentage is null where the mean size is within the margin. Agreement between methods doesn't show that they're right.", "quantities": [{"quantity": "adsorption energy, in eV", "methods_and_checks": ["Plane-wave PAW DFT, with one adsorbate in a periodic slab's cell. A learned potential proposed the poses, r²SCAN+rVV10 relaxed the best, and the other functionals took its lowest structure, which they relaxed again on metals and left as it was elsewhere, so another form may be lower in them. Each value is for the lowest structure found in which the adsorbate stays whole, counted from the clean slab and the free adsorbate, and is negative for binding. A member that reacted in every start, or in effect in its lowest structure, is missing. Reactions weren't searched for and no barrier was calculated, so a member with no remark on a lower product may be only metastable too. Members can also differ in their cell, as each one's coverage shows, and unlike surfaces in their slab's thickness and in how fully they're ended. The methods beyond DFT are single points on r²SCAN+rVV10's structures. The RPA takes the whole slab and PBEsol's orbitals, and rSE adds renormalised single excitations. A CCSD(T)-corrected value is RPA+rSE's on the slab, or failing that r²SCAN+rVV10's, plus CCSD(T)'s difference from it on a capped cluster."], "members": [{"member": "Si(100)-(2×1), with one H on each dimer atom", "note": "0.8 per nm²; In partly bonded to the surface's H at 2.24 Å; the search also met a lower product of a reaction, at -1.52 eV in r²SCAN+rVV10; in r²SCAN+rVV10 its class is unchecked against measurements; in CCSD(T) its class is unchecked against measurements", "CCSD(T)-corrected": -0.49, "RPA+rSE": -0.51, "RPA": -0.39, "r²SCAN+rVV10": -0.5, "rev-vdW-DF2": -0.46, "RPBE-D3": -0.41, "HSE06-D3": -0.63, "ωB97M-V": -0.56}, {"member": "Si(111), with one H on each top Si atom", "note": "0.9 per nm²; In partly bonded to the surface's H at 2.31 Å; in r²SCAN+rVV10 its class is unchecked against measurements; in CCSD(T) its class is unchecked against measurements", "CCSD(T)-corrected": -0.39, "RPA+rSE": -0.4, "RPA": -0.31, "r²SCAN+rVV10": -0.4, "rev-vdW-DF2": -0.4, "RPBE-D3": -0.39, "HSE06-D3": -0.55, "ωB97M-V": -0.44}], "agreement": {"margin": 0.05, "all methods": {"on_each_member's_sign": {"agree": 2, "disagree": 0}, "on_each_pair's_order": {"agree": 0, "disagree": 0, "too_close_to_tell": 1}}, "RPA+rSE against CCSD(T)-corrected": {"on_each_member's_sign": {"agree": 2, "disagree": 0}, "on_each_pair's_order": {"agree": 1, "disagree": 0}, "mean_difference": -0.015, "mean_absolute_difference_as_percent_of_the_mean_size": 3.4, "mean_absolute_difference_in_changes_between_members_as_percent_of_their_mean_size": 10.0}, "RPA against CCSD(T)-corrected": {"on_each_member's_sign": {"agree": 2, "disagree": 0}, "on_each_pair's_order": {"agree": 1, "disagree": 0}, "mean_difference": 0.09, "mean_absolute_difference_as_percent_of_the_mean_size": 20.5, "mean_absolute_difference_in_changes_between_members_as_percent_of_their_mean_size": 20.0}, "r²SCAN+rVV10 against CCSD(T)-corrected": {"on_each_member's_sign": {"agree": 2, "disagree": 0}, "on_each_pair's_order": {"agree": 1, "disagree": 0}, "mean_difference": -0.01, "mean_absolute_difference_as_percent_of_the_mean_size": 2.3, "mean_absolute_difference_in_changes_between_members_as_percent_of_their_mean_size": 0.0}, "rev-vdW-DF2 against CCSD(T)-corrected": {"on_each_member's_sign": {"agree": 2, "disagree": 0}, "on_each_pair's_order": {"agree": 1, "disagree": 0}, "mean_difference": 0.01, "mean_absolute_difference_as_percent_of_the_mean_size": 4.5, "mean_absolute_difference_in_changes_between_members_as_percent_of_their_mean_size": 40.0}, "RPBE-D3 against CCSD(T)-corrected": {"on_each_member's_sign": {"agree": 2, "disagree": 0}, "on_each_pair's_order": {"agree": 0, "disagree": 0, "too_close_to_tell": 1}, "mean_difference": 0.04, "mean_absolute_difference_as_percent_of_the_mean_size": 9.1, "mean_absolute_difference_in_changes_between_members_as_percent_of_their_mean_size": 80.0}, "HSE06-D3 against CCSD(T)-corrected": {"on_each_member's_sign": {"agree": 2, "disagree": 0}, "on_each_pair's_order": {"agree": 1, "disagree": 0}, "mean_difference": -0.15, "mean_absolute_difference_as_percent_of_the_mean_size": 34.1, "mean_absolute_difference_in_changes_between_members_as_percent_of_their_mean_size": 20.0}, "ωB97M-V against CCSD(T)-corrected": {"on_each_member's_sign": {"agree": 2, "disagree": 0}, "on_each_pair's_order": {"agree": 1, "disagree": 0}, "mean_difference": -0.06, "mean_absolute_difference_as_percent_of_the_mean_size": 13.6, "mean_absolute_difference_in_changes_between_members_as_percent_of_their_mean_size": 20.0}}}]}